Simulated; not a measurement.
{"series": "Paramagnetic pairs with Mg on a site of Zr in monoclinic ZrO₂, at the charge 0", "what_changes": "its partner (a small v is a vacancy)", "about": "These values are gathered from the members' own records, and the series may have further members that aren't given here. A pair of members is compared in the methods that have both. The methods disagree on it if two put it in opposite orders, each by more than any stated margin, and it's otherwise too close to tell if one is within that margin. Signs are counted likewise. A percentage is null where the mean size is within the margin. Agreement between methods doesn't show that they're right.", "quantities": [{"quantity": "the principal hyperfine coupling of ¹⁷O, for the shell and along the axis where it's largest in HSE06, in MHz", "methods_and_checks": ["These are calculated by DFT in VASP, in HSE06, a dielectric-dependent PBE0, r²SCAN and PBEsol, all at HSE06's static structure, with no spin–orbit coupling. Even in the hybrids, a small isotropic part can be off by tens of per cent or more for that reason, as each record's tests on radicals show. Each cell has one k-point. For the same spin density a coupling goes as 1/S. Against measured couplings, HSE06's median error in size was 7% for nuclei other than transition-metal guests' own, which passed our check, and 39% for those, which missed it: d³ and d⁵ ions were too small, and the d⁷ and d⁸ ions of Co, Ni and Cu too large."], "members": [{"member": "C_O, S = 1", "note": "on site 2 of O's 2 kinds (3 Zr at a mean 2.09 Å in the crystal); a small coupling of Zr is rough", "HSE06": -30.9, "DD-PBE0": -29.4, "r²SCAN": -40.8, "PBEsol": -21.0}, {"member": "Cl_O, S = 1/2", "note": "on site 2 of O's 2 kinds (3 Zr at a mean 2.09 Å in the crystal); a small coupling of Zr is rough; never the lowest charge", "HSE06": -284.0, "DD-PBE0": -274.0, "r²SCAN": -307.0, "PBEsol": -198.0}, {"member": "F_O, S = 1/2", "note": "on site 2 of O's 2 kinds (3 Zr at a mean 2.09 Å in the crystal); a small coupling of Zr is rough; never the lowest charge", "HSE06": -299.0, "DD-PBE0": -291.0, "r²SCAN": -326.0, "PBEsol": -205.0}, {"member": "H_i, S = 1/2", "note": "a small coupling of Zr is rough; never the lowest charge", "HSE06": -265.0, "DD-PBE0": -255.0, "r²SCAN": -283.0, "PBEsol": -190.0}, {"member": "N_O, S = 1/2", "note": "on site 2 of O's 2 kinds (3 Zr at a mean 2.09 Å in the crystal); a small coupling of Zr is rough", "HSE06": -85.9, "DD-PBE0": -84.4, "r²SCAN": -96.7, "PBEsol": -75.7}, {"member": "Nb_Zr, S = 1/2", "note": "a small coupling of Zr is rough; never the lowest charge", "HSE06": -299.0, "DD-PBE0": -291.0, "r²SCAN": -326.0, "PBEsol": -205.0}, {"member": "Ta_Zr, S = 1/2", "note": "a small coupling of Zr is rough; never the lowest charge", "HSE06": -299.0, "DD-PBE0": -291.0, "r²SCAN": -326.0, "PBEsol": -206.0}, {"member": "Y_Zr, S = 1/2", "note": "a small coupling of Zr is rough", "HSE06": -207.0, "DD-PBE0": -198.0, "r²SCAN": -209.0, "PBEsol": -150.0}], "agreement": {"margin": 1.0, "all methods": {"on_each_member's_sign": {"agree": 8, "disagree": 0}, "on_each_pair's_order": {"agree": 25, "disagree": 0, "too_close_to_tell": 3}}, "DD-PBE0 against HSE06": {"on_each_member's_sign": {"agree": 8, "disagree": 0}, "on_each_pair's_order": {"agree": 25, "disagree": 0, "too_close_to_tell": 3}, "mean_difference": 7.0, "mean_absolute_difference_as_percent_of_the_mean_size": 3.2, "mean_absolute_difference_in_changes_between_members_as_percent_of_their_mean_size": 3.2}, "r²SCAN against HSE06": {"on_each_member's_sign": {"agree": 8, "disagree": 0}, "on_each_pair's_order": {"agree": 25, "disagree": 0, "too_close_to_tell": 3}, "mean_difference": -18.1, "mean_absolute_difference_as_percent_of_the_mean_size": 8.2, "mean_absolute_difference_in_changes_between_members_as_percent_of_their_mean_size": 9.7}, "PBEsol against HSE06": {"on_each_member's_sign": {"agree": 8, "disagree": 0}, "on_each_pair's_order": {"agree": 25, "disagree": 0, "too_close_to_tell": 3}, "mean_difference": 64.9, "mean_absolute_difference_as_percent_of_the_mean_size": 29.3, "mean_absolute_difference_in_changes_between_members_as_percent_of_their_mean_size": 34.8}}}, {"quantity": "the principal hyperfine coupling of ⁹¹Zr, for the shell and along the axis where it's largest in HSE06, in MHz", "methods_and_checks": ["These are calculated by DFT in VASP, in HSE06, a dielectric-dependent PBE0, r²SCAN and PBEsol, all at HSE06's static structure, with no spin–orbit coupling. Even in the hybrids, a small isotropic part can be off by tens of per cent or more for that reason, as each record's tests on radicals show. Each cell has one k-point. For the same spin density a coupling goes as 1/S. Against measured couplings, HSE06's median error in size was 7% for nuclei other than transition-metal guests' own, which passed our check, and 39% for those, which missed it: d³ and d⁵ ions were too small, and the d⁷ and d⁸ ions of Co, Ni and Cu too large."], "members": [{"member": "C_O, S = 1", "note": "on site 2 of O's 2 kinds (3 Zr at a mean 2.09 Å in the crystal); a small coupling of Zr is rough", "HSE06": -43.3, "DD-PBE0": -42.8, "r²SCAN": -37.8, "PBEsol": -42.1}, {"member": "Cl_O, S = 1/2", "note": "on site 2 of O's 2 kinds (3 Zr at a mean 2.09 Å in the crystal); a small coupling of Zr is rough; never the lowest charge", "HSE06": 12.7, "DD-PBE0": 11.4, "r²SCAN": 11.2, "PBEsol": 9.35}, {"member": "F_O, S = 1/2", "note": "on site 2 of O's 2 kinds (3 Zr at a mean 2.09 Å in the crystal); a small coupling of Zr is rough; never the lowest charge", "HSE06": 12.6, "DD-PBE0": 12.0, "r²SCAN": 12.0, "PBEsol": 9.69}, {"member": "H_i, S = 1/2", "note": "a small coupling of Zr is rough; never the lowest charge", "HSE06": 14.5, "DD-PBE0": 13.9, "r²SCAN": 13.6, "PBEsol": 11.2}, {"member": "N_O, S = 1/2", "note": "on site 2 of O's 2 kinds (3 Zr at a mean 2.09 Å in the crystal); a small coupling of Zr is rough", "HSE06": -19.9, "DD-PBE0": -20.6, "r²SCAN": -19.1, "PBEsol": -21.3}, {"member": "Nb_Zr, S = 1/2", "note": "a small coupling of Zr is rough; never the lowest charge", "HSE06": 12.5, "DD-PBE0": 12.8, "r²SCAN": 12.0, "PBEsol": 9.58}, {"member": "Ta_Zr, S = 1/2", "note": "a small coupling of Zr is rough; never the lowest charge", "HSE06": 12.4, "DD-PBE0": 11.9, "r²SCAN": 12.0, "PBEsol": 9.44}, {"member": "Y_Zr, S = 1/2", "note": "a small coupling of Zr is rough", "HSE06": 4.52, "DD-PBE0": 4.4, "r²SCAN": 4.88, "PBEsol": 4.53}], "agreement": {"margin": 1.0, "all methods": {"on_each_member's_sign": {"agree": 8, "disagree": 0}, "on_each_pair's_order": {"agree": 22, "disagree": 0, "too_close_to_tell": 6}}, "DD-PBE0 against HSE06": {"on_each_member's_sign": {"agree": 8, "disagree": 0}, "on_each_pair's_order": {"agree": 22, "disagree": 0, "too_close_to_tell": 6}, "mean_difference": -0.377, "mean_absolute_difference_as_percent_of_the_mean_size": 3.5, "mean_absolute_difference_in_changes_between_members_as_percent_of_their_mean_size": 3.2}, "r²SCAN against HSE06": {"on_each_member's_sign": {"agree": 8, "disagree": 0}, "on_each_pair's_order": {"agree": 22, "disagree": 0, "too_close_to_tell": 6}, "mean_difference": 0.345, "mean_absolute_difference_as_percent_of_the_mean_size": 8.0, "mean_absolute_difference_in_changes_between_members_as_percent_of_their_mean_size": 10.2}, "PBEsol against HSE06": {"on_each_member's_sign": {"agree": 8, "disagree": 0}, "on_each_pair's_order": {"agree": 22, "disagree": 0, "too_close_to_tell": 6}, "mean_difference": -1.95, "mean_absolute_difference_as_percent_of_the_mean_size": 13.6, "mean_absolute_difference_in_changes_between_members_as_percent_of_their_mean_size": 9.0}}}]}